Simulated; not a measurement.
{"series": "Adsorption of the carboxylic acids, RCOOH, on Ru(0001), with a quarter layer of O in hcp hollows (2×2)", "what_changes": "the group R", "about": "These values are gathered from the members' own records, and the series may have further members that aren't given here. A pair of members is compared in the methods that have both. The methods disagree on it if two put it in opposite orders, each by more than any stated margin, and it's otherwise too close to tell if one is within that margin. Signs are counted likewise. A percentage is null where the mean size is within the margin. Agreement between methods doesn't show that they're right.", "quantities": [{"quantity": "adsorption energy, in eV", "methods_and_checks": ["Plane-wave PAW DFT, with one adsorbate in a periodic slab's cell. A learned potential proposed the poses, r²SCAN+rVV10 relaxed the best, and the other functionals took its lowest structure, which they relaxed again on metals and left as it was elsewhere, so another form may be lower in them. Each value is for the lowest structure found in which the adsorbate stays whole, counted from the clean slab and the free adsorbate, and is negative for binding. A member that reacted in every start, or in effect in its lowest structure, is missing. Reactions weren't searched for and no barrier was calculated, so a member with no remark on a lower product may be only metastable too. Members can also differ in their cell, as each one's coverage shows, and unlike surfaces in their slab's thickness and in how fully they're ended."], "members": [{"member": "HCOOH", "note": "1.0 per nm²; O bonded to the surface's Ru at 2.15 Å, hydrogen-bonded; its class is unchecked against measurements", "r²SCAN+rVV10": -1.29, "rev-vdW-DF2": -1.09, "vdW-DF2": -0.9}, {"member": "AcOH", "note": "1.0 per nm²; O bonded to the surface's Ru at 2.13 Å, hydrogen-bonded; its class is unchecked against measurements", "r²SCAN+rVV10": -1.38, "rev-vdW-DF2": -1.18, "vdW-DF2": -0.97}, {"member": "EtCOOH", "note": "1.0 per nm²; O bonded to the surface's Ru at 2.12 Å, hydrogen-bonded; its class is unchecked against measurements", "r²SCAN+rVV10": -1.48, "rev-vdW-DF2": -1.26, "vdW-DF2": -1.05}, {"member": "tBuCOOH", "note": "1.0 per nm²; O bonded to the surface's Ru at 2.11 Å, hydrogen-bonded; its class is unchecked against measurements", "r²SCAN+rVV10": -1.58, "rev-vdW-DF2": -1.35, "vdW-DF2": -1.13}, {"member": "CF3COOH", "note": "1.0 per nm²; O bonded to the surface's Ru at 2.15 Å, hydrogen-bonded; its class is unchecked against measurements", "r²SCAN+rVV10": -1.31, "rev-vdW-DF2": -1.1, "vdW-DF2": -0.91}], "agreement": {"margin": 0.05, "all methods": {"on_each_member's_sign": {"agree": 5, "disagree": 0}, "on_each_pair's_order": {"agree": 9, "disagree": 0, "too_close_to_tell": 1}}, "rev-vdW-DF2 against r²SCAN+rVV10": {"on_each_member's_sign": {"agree": 5, "disagree": 0}, "on_each_pair's_order": {"agree": 9, "disagree": 0, "too_close_to_tell": 1}, "mean_difference": 0.212, "mean_absolute_difference_as_percent_of_the_mean_size": 15.1, "mean_absolute_difference_in_changes_between_members_as_percent_of_their_mean_size": 10.7}, "vdW-DF2 against r²SCAN+rVV10": {"on_each_member's_sign": {"agree": 5, "disagree": 0}, "on_each_pair's_order": {"agree": 9, "disagree": 0, "too_close_to_tell": 1}, "mean_difference": 0.416, "mean_absolute_difference_as_percent_of_the_mean_size": 29.5, "mean_absolute_difference_in_changes_between_members_as_percent_of_their_mean_size": 20.0}}}]}